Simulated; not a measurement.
{"property": "segregation of a dopant, solute or vacancy to a planar fault", "host": "C", "host_structure": "diamond-cubic", "fault": "intrinsic stacking fault on (1 1 1)", "guest": "Sb on a site of C, neutral, with its carrier, as in a heavily doped crystal", "series": ["Guests on sites of C at the intrinsic stacking fault on (1 1 1) in diamond-cubic C"], "definition": "A segregation energy is that of the cell with the guest at a site, less that with it at the reference, 10.6 Å from the fault's middle. A negative one means that the fault binds the guest. The record is for this charge alone, which needn't be the stable one. The dopant's carrier stays in the cell, at 6.7×10²⁰ per cm³, so a shallow one stands for a heavily doped crystal, and not for a lone neutral dopant.", "method": "r²SCAN in VASP 6.6.1, with plane waves and PAW, in a fixed periodic cell of 264 sites, in which the faults lie 23 Å apart and the guest 8.7 Å from its images. The learned potential PET-MAD, which knows no charge, relaxed 24 starts, with the guest or its neighbours pushed off each site. r²SCAN relaxed every atom, from each ideal site, shaken and without symmetry. It took the PAW files C and Sb_GW, and our own optimiser moved the atoms. Any Bader charges are critic2's, on VASP's grid, and any moments are within the PAW spheres. The plane waves had a cutoff of 500 eV, with Gaussian smearing of 0.05 eV, and energies are taken to zero width. It was relaxed on 4×4×1 k-points, and its energy is on 8×8×2. Each final structure was run with and without spin, on the coarser mesh, unless it had closed shells and a gap of over 0.4 eV, and the lower state kept. HSE06 and PBEsol repeated the main sites as single points on r²SCAN's structures, at 500 and 500 eV. The structures were scaled by 0.998 for PBEsol, which brings the pure host to that functional's own volume. HSE06 began from r²SCAN's spin, at the one k-point (¼, ¼, ¼) and with a coarser grid for the orbitals, and its energies add r²SCAN's change from those to its own mesh and grid. There is no spin–orbit coupling, and no vibration or temperature. Neighbours are listed out to 1.88 Å, or to 1.22 times the nearest one's distance if that is more. The clean fault's and the perfect crystal's values are from smaller cells, with their own meshes and cutoffs.", "known_errors": "No segregation energy has been checked against a measurement. Wider or longer cells moved ten guests' energies by 0.003 eV (3%) on average, and at most by 0.019. A search with about three times the starts, and harder shakes, changed one of 32 cases drawn at random by over 0.01 eV: an interstitial H, by 0.08. None of those guests had a lone pair. Any checks and tests that are quoted were made in another program, our DFT code, on like cells. On 33 cases in semiconductors, the two programs' segregation energies differed on average by 0.005 eV (2%) in r²SCAN and 0.004 (2%) in HSE06, and at most by 0.04 of 1.5 eV.", "doubts": ["Some of these results are doubtful; see the notes after them."], "segregation_energy_on_the_site_nearest_the_fault's_middle_eV": {"r2SCAN": -0.615, "HSE06": -0.567, "PBEsol": -0.608}, "agreement": "The methods agree on the sign. They span 0.048, or 8% of their mean size.", "sites": [{"height_ang": -0.26, "segregation_energy_eV": {"r2SCAN": -0.615, "HSE06": -0.567, "PBEsol": -0.608}, "r2SCAN": {"without_the_guest": {"stacking": "hexagonal", "neighbours_ang": "3 C at 1.545, 1 C at 1.564"}, "neighbours_ang": "4 C at 1.897", "move_off_the_site_ang": 0.01, "bader_charge_e": 1.9, "segregation_on_the_coarser_mesh_eV": -0.637}}, {"height_ang": -1.82, "segregation_energy_eV": {"r2SCAN": -0.204, "HSE06": -0.191, "PBEsol": -0.214}, "r2SCAN": {"without_the_guest": {"stacking": "hexagonal", "neighbours_ang": "3 C at 1.543, 1 C at 1.564"}, "neighbours_ang": "4 C at 1.882", "move_off_the_site_ang": 0.01, "bader_charge_e": 1.9, "segregation_on_the_coarser_mesh_eV": -0.223}}, {"height_ang": -2.34, "segregation_energy_eV": {"r2SCAN": -0.199}, "r2SCAN": {"without_the_guest": {"stacking": "cubic", "neighbours_ang": "4 C at 1.542"}, "neighbours_ang": "4 C at 1.892", "move_off_the_site_ang": 0.01, "bader_charge_e": 1.9, "segregation_on_the_coarser_mesh_eV": -0.216}}, {"height_ang": -3.88, "segregation_energy_eV": {"r2SCAN": 0.183}, "r2SCAN": {"without_the_guest": {"stacking": "cubic", "neighbours_ang": "4 C at 1.541"}, "neighbours_ang": "4 C at 1.878", "move_off_the_site_ang": 0.01, "bader_charge_e": 1.9, "segregation_on_the_coarser_mesh_eV": 0.176}}, {"height_ang": -10.05, "segregation_energy_eV": {"r2SCAN": 0.002}, "r2SCAN": {"without_the_guest": {"stacking": "cubic", "neighbours_ang": "4 C at 1.542"}, "neighbours_ang": "4 C at 1.880", "move_off_the_site_ang": 0.01, "bader_charge_e": 1.9, "segregation_on_the_coarser_mesh_eV": -0.002}}, {"height_ang": 10.57, "role": "the reference", "stands_at_eV": 0.0, "r2SCAN": {"without_the_guest": {"stacking": "cubic", "neighbours_ang": "4 C at 1.542"}, "neighbours_ang": "4 C at 1.880", "move_off_the_site_ang": 0.01, "bader_charge_e": 1.9}}], "relaxation_volume_at_the_reference_from_the_cell's_pressure_r2SCAN_ang3": 18.3, "clean_fault_r2SCAN": {"energy_mJ_per_m2": 287, "expansion_along_the_normal_ang": 0.058, "volume_for_each_site_ang3": 5.66}, "perfect_crystal_r2SCAN": {"space_group": "Fd-3m (227)", "unstrained_cell_to_which_the_indices_refer": {"a_ang": 3.561, "b_ang": 3.561, "c_ang": 3.561, "alpha": 90.0, "beta": 90.0, "gamma": 90.0}, "bulk_modulus_at_fixed_shape_and_sites_GPa": 452, "unstrained_gap_on_its_own_denser_mesh_eV": 4.36}, "structures_r2SCAN": {"about": "The atoms are those nearest the guest, in Å from it, with z along the fault's normal.", "cell_ang": [[7.554, -4.361, 0.0], [0.0, 8.722, 0.0], [0.0, 0.0, 22.672]], "at_a_height_of_-0.26_ang": ["Sb 0.000 0.000 0.000", "C 0.000 0.000 -1.897", "C 1.543 0.891 0.652", "C 0.000 -1.782 0.652", "C -1.543 0.891 0.652", "C 1.323 2.239 0.023", "C 1.278 -2.266 0.023", "C 2.601 0.026 0.023", "C -1.278 -2.266 0.023", "C -2.601 0.027 0.023", "C -1.324 2.240 0.023", "C 0.000 0.000 2.614", "C 1.289 0.744 -2.168", "C 0.000 -1.488 -2.168", "C -1.289 0.744 -2.168", "C 1.325 0.765 2.157", "C 0.000 -1.530 2.157", "C -1.325 0.765 2.157"], "at_the_reference": ["Sb 0.000 0.000 0.000", "C 1.529 0.883 -0.645", "C 0.000 -1.765 -0.645", "C -1.529 0.883 -0.645", "C 0.000 0.000 1.881", "C 1.281 -2.261 -0.027", "C 1.317 2.240 -0.026", "C 2.598 0.022 -0.027", "C -1.281 -2.261 -0.026", "C -2.599 0.022 -0.027", "C -1.318 2.240 -0.027", "C -1.287 -0.743 2.144", "C 1.287 -0.743 2.144", "C 0.000 1.487 2.144", "C 1.317 0.761 -2.139", "C 0.000 -1.521 -2.139", "C -1.317 0.761 -2.139"]}, "notes_on_the_results": {"doubts": ["In HSE06 a structure had a closed gap at its one k-point."]}, "run_times": ["r²SCAN relaxation of the perfect crystal, in VASP (2 atoms): 87 s on 16 vCPUs (AMD EPYC).", "r²SCAN relaxation of a fault, with single points of it and of the perfect crystal, in VASP (22 atoms): 213 s on 32 vCPUs (AMD EPYC).", "a search of a guest's sites and forms on the learned potential PET-MAD (264 atoms): 502 s on 16 vCPUs (AMD EPYC).", "r²SCAN runs of the wide cell without a guest, in VASP, 2 runs (264 atoms): 2,876 to 17,678 s each on 32 vCPUs (AMD EPYC).", "r²SCAN relaxation and single point of a guest at one site, in VASP, 6 runs (264 atoms): 24,287 to 34,358 s each on 32 vCPUs (AMD EPYC).", "HSE06 single points on r²SCAN's structures, in VASP, 3 runs (264 atoms): 2,449 to 5,355 s each on 32 vCPUs (AMD EPYC).", "PBEsol search for the perfect crystal's volume, in VASP (2 atoms): 15 s on 16 vCPUs (AMD EPYC).", "PBEsol single points on r²SCAN's structures, in VASP, 3 runs (264 atoms): 7,351 to 11,389 s each on 32 vCPUs (AMD EPYC)."]}